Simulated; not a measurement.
{"formula": "K2HgF5", "space_group": "C2/c", "property": "magnetic ground state among collinear orders", "method": {"name": "r²SCAN", "program": "dft", "known_error": "On insulators without a U in our tests, it told rightly whether a magnet has a net moment or is an antiferromagnet in 124 of 135, missed measured ordered moments by 0.4 μB on average, and gave an order to 9 of 22 that really have none. Its competing phases and elements may have used any of our builds. Put on one zero, their energies agreed within 0.13 meV per atom in nine of ten, but about one magnetic run in fifty ended in another state."}, "notes": ["The moments are spins alone, and a site's is that within a sphere whose radius is about 0.4 of its atom's shortest bond.", "A label such as F2 counts that element's sites, in the structure's order.", "The values with spin–orbit coupling rest on a further run, with no atom moved and the spins started along c. All the others leave it out."], "caution": "Some of these results are doubtful; see the notes after them.", "structure": {"cell": {"a": 12.239, "b": 5.912, "c": 8.721, "beta": 110.26}, "sites": [["K", "8f", 0.1663, 0.4607, 0.3338], ["Hg", "4a", 0, 0, 0], ["F", "4e", 0, 0.1577, 0.25], ["F", "8f", 0.13, 0.249, 0.5964], ["F", "8f", 0.1364, 0.2246, 0.034]], "relaxed_in": "r²SCAN", "starting_structure": "a guess, made by putting other elements into another crystal's structure, and relaxing or resizing it with learned potentials"}, "values": {"magnetic_order": "antiferromagnetic", "kind_of_order_is_decided_in_this_method": true, "net_moment_μB_per_formula_unit": 0.0, "site_moments_μB": {"Hg": [0.34, -0.34], "F2": [0.15, -0.15], "F3": [0.17, -0.17]}, "with_spin_orbit": {"sizes_of_spin_moments_μB": {"Hg": 0.34, "F": {"from": 0.01, "to": 0.17}}}, "without_it_on_the_same_k_points": {"sizes_of_spin_moments_μB": {"Hg": 0.34, "F": {"from": 0.01, "to": 0.18}}}, "list_of_orders": [{"order": "the ground state's order (spins opposed in none of the Hg–Hg pairs at 4.36 Å, all at 5.91 Å and half at 6.80 Å)", "energy_meV_per_magnetic_atom": -2.3}, {"order": "spins opposed in all of the Hg–Hg pairs at 4.36 Å, all at 5.91 Å and half at 6.80 Å", "energy_meV_per_magnetic_atom": -1.9}, {"order": "spins opposed in none of the Hg–Hg pairs at 4.36 Å, none at 5.91 Å and all at 6.80 Å", "energy_meV_per_magnetic_atom": -0.5}, {"order": "spins opposed in half of the Hg–Hg pairs at 4.36 Å, none at 5.91 Å and all at 6.80 Å", "energy_meV_per_magnetic_atom": -0.3}, {"order": "parallel spins", "energy_meV_per_magnetic_atom": 0}]}, "ground_state": {"method": "r²SCAN", "program": "dft", "energy_above_hull_meV_per_atom": 0}, "notes_on_the_results": {"notes": ["By their coarse meshes of k-points, the list's energies can be several meV off.", "Learned potentials relaxed some other structures of this formula and put them higher, and DFT didn't calculate them, so one may still be lower.", "Spins are parallel out to 4.36 Å, and opposed in all of the Hg–Hg pairs at 5.91 Å and in half at 6.80 Å. The spins form alternating (110) layers, 5.3 Å apart.", "This is the lowest state found from nine collinear starts. The list's distances and energies, per Hg, are from rougher runs with fewer k-points, on the structure relaxed from parallel spins. With the full k-points, and relaxed only where that promised a gain, this state lies 2.3 meV per Hg below parallel spins. Relaxing this order promised next to no gain, so its structure is the one to which the parallel start relaxed. The list leaves out further states, from −0.2 up.", "The ground state's band edges weren't searched for again with spin–orbit coupling, so its gap with that may be too wide.", "In r²SCAN, a gap as narrow as this crystal's is often half the real one, or less."]}}